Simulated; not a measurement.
{"formula": "ScCmO4", "space_group": "P4/mmm", "property": "band gap", "method": {"name": "HSE06, without phonons or spin–orbit coupling", "program": "dft"}, "notes": ["HSE06 exaggerates a metal's splitting of the spins, and can make a half-metal of one that really has no such gap, or no moments.", "The calculation keeps the crystal's symmetry, so it could miss a gap that needs orbitals or charges to order, or atoms to pair.", "The remaining notes are on the crystal's structure and ground state.", "Nearly all the compounds of Cm from which the hull is built are copies of like elements' compounds, so a missing competing phase is likelier than usual.", "A partly filled 5f shell has several states in r²SCAN, and a calculation can end in one that is up to 0.1 eV per atom above the lowest, with another gap and another ranking of the magnetic orders.", "The ground state's moments on curium are the spins alone, without the orbital moments that spin–orbit coupling brings. The real moments on curium, and their order, may be quite different, or they may vanish.", "r²SCAN can choose the wrong magnetic order in a metal."], "caution": "Some of these results are doubtful; see the notes after them.", "values": {"band_gap_eV": 0.0, "gap_of_one_spin_eV": 4.83}, "structure": {"cell": {"a": 3.683, "c": 5.168}, "sites": [["Sc", "1a", 0, 0, 0], ["Cm", "1d", 0.5, 0.5, 0.5], ["O", "4i", 0, 0.5, 0.2439]], "relaxed_in": "r²SCAN", "starting_structure": "a guess, made by putting other elements into a structure that a learned potential had relaxed, and scaling its cell"}, "ground_state": {"method": "r²SCAN", "program": "dft", "energy_above_hull_meV_per_atom": 163, "band_gap_eV": 0.0, "band_gap_with_spin_orbit_eV": 0.0, "magnetic_order": "ferromagnetic"}, "notes_on_the_results": {"notes": ["It is a half-metal in HSE06: the minority spin has a gap of 4.83 eV, with the Fermi level about 0.7 eV above the gap's lower edge.", "In r²SCAN it is a half-metal too.", "The remaining notes are on the crystal's structure and ground state.", "r²SCAN puts the filled 5f levels of curium too high and the empty ones too low, which can close a gap, and then makes its magnetic order unreliable. Such salts are usually insulators, so the real crystal may well have a gap."], "on_the_method": {"known_error": "In our tests HSE06 and r²SCAN disagreed on which magnets are half-metals, as on Co₂MnSi and Co₂FeSi, and we have no test of one spin's gap against measurement."}}, "run_times": {"this_property": ["HSE06 single point with band energies, 2 runs (6 atoms, 216 k-points, bands at 8 k-points, spin-polarised): 1.7 to 3.8 min each on 16 vCPUs (Intel Xeon).", "PBEsol+U single point, 3 runs (6 atoms, 32 k-points, spin-polarised): 6 s each on 4 vCPUs (Intel Xeon), summing to 18 s.", "PBEsol+U search for the lowest filling of the orbitals (6 atoms, 32 k-points, spin-polarised, light settings): 6 s on 4 vCPUs (Intel Xeon).", "Together these used 89 vCPU-minutes."]}}